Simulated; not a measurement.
{"film": "amorphous In–Ga–Zn oxide (In:Ga:Zn = 3:2:1)", "defect": "an oxygen vacancy", "series": "Oxygen vacancies in amorphous In–Ga–Zn oxide (In:Ga:Zn = 3:2:1), from site to site", "method": "Plane-wave PAW DFT in our DFT code, at the one k-point (¼, ¼, ¼) and at the film's own fixed lattice. r²SCAN found the structures, with the middle of a smooth cutoff at 330 eV in the searches and then at 540 eV. HSE06, DD-PBE0 and HISS are single points at those structures, at 510 eV. DD-PBE0 has 1/ε∞ = 0.267 of exact exchange, by the film's calculated ε∞, and HISS is a double range-separated hybrid. An even number of electrons was relaxed without spin, and then tested for a lower magnetic state in r²SCAN, but in the hybrids only at saddles with a narrow gap. \"HSE06, relaxed\" is no single point, but has each structure converged again in HSE06. At each charge DFT relaxed starting structures about the site, and for a full shell that stayed there a learned potential proposed more. The lowest form at the site was taken, which needn't be the lowest in the cell. Where hops were searched, it then settled, step by step, into any lower minimum that it reaches with its electrons kept, either over less than 0.2 eV or, if that minimum is no hop away, by a way no higher than its lowest hop. Values are for the settled form unless they say otherwise. A vacancy lies at that O site of the perfect film which is left over when all O are matched to those by the least movement, so it can move while trapped electrons stay on some of the same metals. An ionised one often settles at another site, and its main level then includes that move. Annealing, which wasn't done, would let an ionised one find lower sites and the glass close up further about it, and so raise its levels. A hop moves an O or H by over 1.5 Å to another site, or changes what an H is bonded to. It keeps any trapped electrons at every minimum and saddle on its way, and in r²SCAN has a barrier back of at least 0.15 eV. Its barrier is r²SCAN's highest saddle over the start, with no zero-point energy or correction for images. Where it has several, those within 0.1 eV of that one were tested too, and some lower ones, as where its prefactor is large. Its rate adds the waiting time over any of them that lengthens the wait by a quarter or more in some method. An untested one may still be the slowest. A rate is along that one way, and counts no time in any minimum but the start. A hop's end may fall further. A single hop may be undone, so these aren't the activation energies of diffusion. Climbing-image nudged elastic bands (NEBs) ran towards the likeliest neighbouring minima. A saddle was sought at each hump, and any that converged was relaxed down both sides, until saddles, or NEBs with no hump, joined the two ends, or a few rounds had run. The lowest hops found are given, with each sort of end in turn. Rates are from harmonic transition-state theory with quantum modes and no thermal expansion, times Skodje and Truhlar's tunnelling factor for a parabolic barrier. A prefactor is one saddle's rate divided by exp(−barrier/kT), so it includes the zero-point energy, which the barrier leaves out. Every method's rate has r²SCAN's prefactor, in which any other mode within 15 cm⁻¹ of zero counts as 15. The modes are the whole cell's, at the lower cutoff. Structures and charges are r²SCAN's. In, Ga and Zn count as bonded to O within 2.65, 2.35 and 2.5 Å, and to H within 2.45, 2.2 and 2.25. A bond to O is broken or made if it passes that by 0.15 Å on both sides. Coordinates are in Å from the O, the vacant site, the H or the middle of two H.", "film's_making": "The film is modelled by 8 cubic, periodic and stoichiometric cells of 174 atoms, with no surface and no hydrogen of their own. A learned potential cooled each from a melt, at 10 K/ps from 1,900 to 700 K, at no pressure. r²SCAN relaxed the cells to zero pressure, though a cube keeps a shear stress of about 1 GPa, and aged them: it put a vacancy (neutral, and +2) or a proton at each O, or a hydride beside each metal atom, relaxed, undid that and relaxed again, and kept any form that was over 0.04 eV lower with no O–O or metal–metal bond. A wider search can still find lower ones. A sputtered or ALD film isn't made so, and its structure may differ.", "known_errors": "At 34 sites r²SCAN's search was repeated with twice the effort and another seed. Of their 50 lowest barriers, 37 stayed within 0.05 eV. The rest moved by a median of 24%, and three several-fold, mostly as the defect began in another form. At the full cutoff and with opposite finite differences, 12 hops' r²SCAN prefactors moved by 0.08 of a decade (root mean square; 20%), but the harmonic approximation itself wasn't tested. Converged again in cells eight times as large, in r²SCAN at the lower cutoff, 61 barriers moved by 0.10 eV (root mean square; 12% of their mean), and most where the defect rearranges the film widely. Nine more had saddles whose filled level lay over r²SCAN's conduction edge or within 0.3 eV of it, and at least four of those ionised. Even with their electrons kept at the defect, the nine fell by 25% on average (17% in HSE06 at those structures), and two by over 75%. At the same structures, 31 r²SCAN barriers differed in VASP by 0.05 eV (root mean square; 6%). Against the RPA at the same structures, 36 barriers of defects with H were on average 12% lower in r²SCAN, and 7 to 8% in HSE06 and DD-PBE0, while HISS's scattered by 12%. For 24 of bare vacancies, the root mean square difference was 5% in HSE06 and DD-PBE0, 10% in r²SCAN and 14% in HISS. ", "lab_check": "We found no measured barrier or rate that is known to be this defect's, so these values are unchecked. Models of films' anneals and transistors' drift that were built on like calculations have missed their tests against measurements.", "cell": {"atoms": "In36 Ga24 Zn12 O102", "side_Å": 12.98, "film's_density_g/cm³": 6.15}, "site": "cell 5, site 109 (InGa2Zn), an O that was chosen at random, apart from its cell's others", "charges": [{"charge": "+2", "start": {"vacant_O_site_in_the_perfect_film": {"its_metals_(and_how_many_O_each_has)": "Ga at 1.88 Å (4 O), Zn at 2.15 Å (5 O), In at 2.17 Å (6 O), Ga at 2.25 Å (6 O)", "Bader_charge_e": -1.31, "electron's_potential_energy_over_the_mean_at_O_eV": -0.23}}, "search": "14 relaxations at neighbouring places, 19 NEBs and 18 saddles", "hops": [{"hop": "the vacancy moves", "saddles_on_the_way": 3, "at_the_highest": "a rearrangement on the way", "film's_change": {"furthest_move": "O by 3.10 Å", "move_over_0.5_Å": "5 O, 1 Ga, 1 In and 1 Zn", "bonds_broken": "4 In–O, 3 Ga–O and 2 Zn–O", "bonds_made": "3 In–O, 1 Ga–O and 1 Zn–O"}, "saddle": {"its_unstable_mode_moves_most": "O", "moving_O's_metals": "Ga at 1.83 Å (4 O), Ga at 1.95 Å (5 O), In at 2.15 Å (5 O), In at 2.56 Å (6 O)", "atoms_within_3.5_Å_of_the_moving_O_xyz": "O 0.00 0.00 0.00; Ga 1.43 -1.07 0.39; Ga -0.16 1.92 -0.28; In -1.52 -0.65 -1.37; O -1.90 1.34 -1.03; In -1.44 0.36 2.09; O 1.69 2.12 0.30; O -0.67 2.34 1.50; O 1.89 -2.01 -1.10; O -1.81 -1.61 1.78; O 0.99 -2.40 1.59; O -1.02 -2.67 -1.16; O 2.97 -0.27 0.93; O 0.36 0.30 3.18; In 1.49 1.95 2.37", "imaginary_wavenumber_cm⁻¹": 60}, "end": {"metals_about_the_emptied_site": "In2GaZn"}, "end_over_the_start_eV": {"r²SCAN": -0.83, "HSE06": -0.77, "DD-PBE0": -0.75, "HISS": -0.67, "HSE06, relaxed": -0.78}, "barrier_eV": {"r²SCAN": 0.35, "HSE06": 0.36, "DD-PBE0": 0.37, "HISS": 0.39, "HSE06, relaxed": 0.36}, "barrier's_range_across_methods": {"eV": 0.04, "percent_of_their_mean": 11}, "zero-point_change_eV": -0.01, "other_saddles_that_slow_it": [{"over_r²SCAN's_highest_eV": {"r²SCAN": -0.03, "HSE06": 0.0, "DD-PBE0": 0.02, "HISS": 0.11}, "imaginary_wavenumber_cm⁻¹": 90, "zero-point_change_eV": -0.04, "prefactor_THz": {"100 °C": 330.0, "250 °C": 300.0, "400 °C": 290.0}}], "rates": {"100 °C": {"prefactor_THz": 22.0, "log10_of_the_rate_per_second": {"r²SCAN": 8.6, "HSE06": 8.4, "DD-PBE0": 8.3, "HISS": 7.6, "HSE06, relaxed": 8.4}, "range_in_decades": 1.0}, "250 °C": {"prefactor_THz": 23.0, "log10_of_the_rate_per_second": {"r²SCAN": 10.0, "HSE06": 9.8, "DD-PBE0": 9.7, "HISS": 9.3, "HSE06, relaxed": 9.8}, "range_in_decades": 0.6}, "400 °C": {"prefactor_THz": 23.0, "log10_of_the_rate_per_second": {"r²SCAN": 10.7, "HSE06": 10.6, "DD-PBE0": 10.5, "HISS": 10.2, "HSE06, relaxed": 10.6}, "range_in_decades": 0.5}}, "notes": ["Its rates count the other saddle given too, while the barrier and the prefactor beside them are those of r²SCAN's highest alone. A height over it is from single points at both saddles, as the search left them, with spin tested only at a narrow gap. Relaxed HSE06 takes HSE06's."]}, {"hop": "the vacancy moves", "saddles_on_the_way": 1, "film's_change": {"furthest_move": "O by 1.98 Å", "move_over_0.5_Å": "4 O, 1 Ga and 1 In", "bonds_broken": "2 In–O, 2 Ga–O and 1 Zn–O", "bonds_made": "2 In–O and 2 Ga–O"}, "saddle": {"its_unstable_mode_moves_most": "O", "moving_O's_metals": "In at 1.99 Å (4 O), In at 2.10 Å (6 O)", "atoms_within_3.5_Å_of_the_moving_O_xyz": "O 0.00 0.00 0.00; In -0.14 -0.54 -1.91; In 0.53 -0.48 1.97; O -0.46 1.36 2.38; Ga -2.14 0.71 1.65; O -1.61 -1.14 2.22; Ga 1.71 1.96 -1.44; O 1.69 0.47 -2.41; O -1.09 1.34 -2.55; O -2.12 2.24 0.35; O 1.11 -2.53 1.86; In -0.31 3.16 1.21; O 0.55 3.24 -0.99"}, "end": {"metals_about_the_emptied_site": "In3"}, "end_over_the_start_eV": {"r²SCAN": -0.54, "HSE06": -0.5, "DD-PBE0": -0.49, "HISS": -0.47, "HSE06, relaxed": -0.51}, "barrier_eV": {"r²SCAN": 0.61, "HSE06": 0.68, "DD-PBE0": 0.69, "HISS": 0.8, "HSE06, relaxed": 0.67}, "barrier's_range_across_methods": {"eV": 0.19, "percent_of_their_mean": 27}, "notes": ["It has no rates, as the start or the saddle has another imaginary mode, or the saddle none."]}, {"hop": "the vacancy moves", "saddles_on_the_way": 1, "film's_change": {"furthest_move": "O by 2.59 Å", "move_over_0.5_Å": "8 O, 2 In and 1 Ga", "bonds_broken": "5 In–O, 3 Ga–O and 1 Zn–O", "bonds_made": "3 In–O, 3 Ga–O and 1 Zn–O"}, "saddle": {"its_unstable_mode_moves_most": "O", "moving_O's_metals": "Ga at 1.82 Å (4 O), In at 2.05 Å (5 O), In at 2.52 Å (6 O)", "atoms_within_3.5_Å_of_the_moving_O_xyz": "O 0.00 0.00 0.00; Ga 0.63 0.90 -1.46; In -1.18 -0.96 1.38; In 1.94 0.70 1.45; Ga 1.70 -1.83 -0.74; O 2.15 1.42 -0.50; O 1.07 -0.78 -2.27; O 0.62 -0.61 2.49; In -0.94 -1.57 -2.53; O 1.06 -2.89 0.63; O -2.78 0.32 1.50; O -2.07 0.14 -2.47; O 3.13 -1.02 0.15; O 0.02 2.22 -2.53", "imaginary_wavenumber_cm⁻¹": 132}, "end": {"metals_about_the_emptied_site": "In3Ga"}, "end_over_the_start_eV": {"r²SCAN": 0.16, "HSE06": 0.14, "DD-PBE0": 0.16, "HISS": 0.26, "HSE06, relaxed": 0.13}, "barrier_eV": {"r²SCAN": 1.16, "HSE06": 1.12, "DD-PBE0": 1.13, "HISS": 1.21, "HSE06, relaxed": 1.1}, "barrier's_range_across_methods": {"eV": 0.11, "percent_of_their_mean": 10}, "zero-point_change_eV": -0.03, "rates": {"100 °C": {"prefactor_THz": 390.0, "log10_of_the_rate_per_second": {"r²SCAN": -1.0, "HSE06": -0.5, "DD-PBE0": -0.7, "HISS": -1.8, "HSE06, relaxed": -0.2}, "range_in_decades": 1.6}, "250 °C": {"prefactor_THz": 390.0, "log10_of_the_rate_per_second": {"r²SCAN": 3.5, "HSE06": 3.8, "DD-PBE0": 3.7, "HISS": 2.9, "HSE06, relaxed": 4.0}, "range_in_decades": 1.1}, "400 °C": {"prefactor_THz": 400.0, "log10_of_the_rate_per_second": {"r²SCAN": 5.9, "HSE06": 6.2, "DD-PBE0": 6.1, "HISS": 5.5, "HSE06, relaxed": 6.4}, "range_in_decades": 0.9}}}]}, {"charge": "0", "start": {"vacant_O_site_in_the_perfect_film": {"its_metals_(and_how_many_O_each_has)": "Ga at 1.88 Å (4 O), Zn at 2.15 Å (5 O), In at 2.17 Å (6 O), Ga at 2.25 Å (6 O)", "Bader_charge_e": -1.31, "electron's_potential_energy_over_the_mean_at_O_eV": -0.23}, "trapped_electrons": {"of_the_highest_filled_level": "Ga with 3 O has 19% (and gains 0.58 e), In with 4 O has 19% (and gains 0.58 e)", "closest_of_those_metals": "Ga–In at 2.68 Å, against 3.35 in the perfect film"}}, "search": "15 relaxations at neighbouring places, 14 NEBs and 16 saddles", "ionising": "It can give electrons to the conduction band. In r²SCAN the lowest such way found has its top 1.23 eV over the start. That is only an upper bound, and has no rate, since the band lies well over its true edge at this k-point.", "hops": "None with a converged saddle and its electrons trapped all the way was found within about 3.5 eV, which doesn't show that there is none."}], "note_on_the_runs": "A run of rough relaxations has up to four, with the time of all and the steps of the longest.", "run_times": ["rough r²SCAN relaxations of a search, in our DFT code, 8 runs (173 atoms): 205 to 1,892 s each on 4 vCPUs (AMD EPYC, Intel Xeon).", "rough r²SCAN bands, with their saddles and descents, in our DFT code, 22 runs (173 atoms): 306 to 2,933 s each on 4 vCPUs (AMD EPYC, Intel Xeon).", "r²SCAN saddle search and single point, in our DFT code, 4 runs (173 atoms): 201 to 254 s each on 8 vCPUs (AMD EPYC).", "single points in HSE06, DD-PBE0, HISS, with the search for lower states, in our DFT code, 6 runs (173 atoms): 44 to 107 s each on one H100.", "HSE06 saddle search and single point, in our DFT code, 3 runs (173 atoms): 34 to 42 s each on one H100.", "r²SCAN relaxation and single point, in our DFT code, 3 runs (173 atoms): 209 to 293 s each on 8 vCPUs (AMD EPYC, Intel Xeon).", "HSE06 relaxation and single point, in our DFT code, 3 runs (173 atoms): 26 to 41 s each on one H100.", "the whole cell's rough r²SCAN force constants, by finite differences, in our DFT code, 5 runs (173 atoms): 204 to 249 s each on one H100.", "rough r²SCAN bands, with their saddles and descents, in our DFT code, 11 runs (173 atoms): 401 to 1,888 s each on 8 vCPUs (AMD EPYC, Intel Xeon).", "single points in r²SCAN, HSE06, DD-PBE0, HISS, with the search for lower states, in our DFT code, 2 runs (173 atoms): 46 to 49 s each on one H100."]}